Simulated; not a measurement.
{"material": "Pm-3m ZrRh₃(100) on I-42m Cu₂ZnSiTe₄(001)", "family": "metals on semiconductors and insulators", "design": {"substrate": "Cu2ZnSiTe4", "film": "ZrRh3", "fit": 1}, "method": "One abrupt interface between two stoichiometric slabs in vacuum, at 0 K, with the film strained to the substrate. Indices are on the axes of each space group's standard setting. Each crystal was relaxed beforehand in r²SCAN+rVV10 in VASP. The learned potential PET-MAD ranked its faces and endings, and with D3 chose the arrangement, and but for magnetic metals and some other magnets set the film's thinning and inner displacements and each slab's far face, which DFT holds as they are. r²SCAN+rVV10 in our DFT code (PAW, 480 eV, dipole correction) relaxed up to 6 Å on each side of the interface, and the same atoms of each slab alone, for up to three pairs of endings. The values are those of the pair with the highest work of separation less the cost of its two cuts, which is the potential's less what the bare slabs gain in DFT. Band edges are those of the unstrained bulk crystals in HSE06, plus any spin–orbit shift from r²SCAN in VASP, lined up by the atoms' potentials in each slab's middle, and followed to the interface along any field there.", "check_against_measurements": {"summary": "The barriers were compared with published measurements on 249 pairs, whatever face was measured and with a pair's two barriers related by its measured gap, and were 0.45 eV off for electrons and 0.53 for holes (root mean square), with the largest misses on wide gaps. Their differences between two substrates under one metal beat predicting none, though for electrons only narrowly without the gaps of over 5 eV, but those between two metals on one substrate didn't: they were 0.44 eV off against 0.38, though 70% of those measured at 0.2 eV or more had the right sign. The works were compared with those of 62 pairs, mostly from liquid drops on ceramics or glass and then raised by 28% (the median by which the solid metals' calculated surface energies exceed their liquids' measured surface tensions), and were 0.76 J/m² too high on average, most of all on nitrides, SiC and diamond, and their differences were worse than predicting none (1.04 against 0.54 J/m²). The dipole is unchecked. Where two metals' barriers were calculated to differ by 0.65 eV or more, the measured difference was typically a third of that, so a ranking of metals is the calculation's, and may not hold in real contacts. The 25 electron barriers that were calculated at 0.6 eV or less, with 1.5 eV or more for holes, were 0.5 eV too low on average. About a fifth of the library was added after this comparison: most of its magnets, ordered alloys and semimetals, every crystal of over 24 atoms, and those with Pr, Nd or a noble gas. Eleven electron barriers with those metals, seven of them Cr's, were then 0.77 eV off, or 0.43 without Cr on BN, which was 2.2 eV too low. Three more were stopped unfinished.", "properties": {"electron barrier": {"bar": "missed, with an error in a change of substrate of 0.63 eV, against a bar of 0.40 and 1.31 for predicting no change", "least_change_taken_as_resolved": "0.65 eV"}, "hole barrier": {"bar": "missed, with an error in a change of substrate of 0.80 eV, against a bar of 0.40 and 1.71 for predicting no change", "least_change_taken_as_resolved": "0.8 eV"}}, "failed": {"a barrier's change between two metals on one substrate": "an error of 0.44 eV, against a bar of 0.40 and 0.38 for predicting no change", "work of separation": "an error in a change of 1.04 J/m², against a bar of 0.45 and 0.54 for predicting no change"}}, "warnings": ["Nothing tests how far the two crystals would react in time, or whether this interface could be grown. Other faces, endings or oxygen contents can give very different values."], "caution": "Some of these results are doubtful; see the notes after them.", "substrate": {"formula": "Cu2ZnSiTe4", "space_group": "I-42m", "lattice_lengths_A": [5.952, 5.952, 11.845], "face": "(001)", "cells_in_the_ending": 1, "outer_planes_before_relaxing": "Cu, Te₂ at 1.4 Å, ZnSi at 3.0 Å (the cut goes through a plane of Cu₂, and leaves it partly filled, with Cu)", "on_the_relaxed_bare_face": "each element's outermost atom lies at a depth of 0.0 Å for Te, 0.9 Å for Cu, 1.5 Å for Zn and 1.6 Å for Si", "hse06_gap_eV": 0.88, "r2scan_rvv10_gap_without_spin_orbit_coupling_eV": 0.5, "spin_orbit_coupling_included": true, "bare_ionisation_energy_eV": 5.05, "bare_electron_affinity_eV": 4.17}, "film": {"formula": "ZrRh3", "space_group": "Pm-3m", "lattice_lengths_A": [3.922, 3.922, 3.922], "face": "(100)", "cells_in_the_ending": 1, "outer_planes_before_relaxing": "Rh₂, ZrRh at 2.0 Å", "on_the_relaxed_bare_face": "each element's outermost atom lies at a depth of 0.0 Å for Rh and 2.0 Å for Zr", "note": "The lattice lengths are the unstrained crystal's, and the bare levels the strained film's.", "bare_work_function_eV": 4.85}, "fit": "5 cells of ZrRh₃(100) on 2 of Cu₂ZnSiTe₄(001), with [02-1] along [110], in 70.9 Å² and 124 atoms; the film is strained by −4.0% and −4.0% in the plane and +4.2% along its normal", "values": {"electron_barrier_eV": 0.6, "hole_barrier_eV": 0.28, "work_of_separation_J_per_m2": 2.06, "shortest_distance_across_A": 2.54, "interface_dipole_eV": 0.07}, "standard_errors": {"electron_barrier_eV": 0.2, "hole_barrier_eV": 0.2, "interface_dipole_eV": 0.2}, "definitions": {"electron_barrier_eV": "The substrate's conduction edge less the Fermi level.", "hole_barrier_eV": "The Fermi level less the substrate's valence edge.", "work_of_separation_J_per_m2": "The energy to part the interface into two relaxed slabs, with the film still strained.", "shortest_distance_across_A": "The shortest distance between an atom of the substrate and one of the film.", "interface_dipole_eV": "How far joining raises the film's levels against the substrate's, from where a common vacuum level puts them.", "standard_errors": "Rough allowances for tied endings, a field in a slab, charge in r²SCAN's bands or a semimetal's gap on the k-mesh. They aren't statistical, and leave out the method's own error."}, "search": ["the learned potential PET-MAD, with D3's dispersion, relaxed 32 placings of 2 pairs of endings, and has a work of separation of 2.25 J/m² for this one", "Cu₂ZnSiTe₄ ends, before relaxing and in one cell of its face, in Cu, Te₂ at 1.4 Å, ZnSi at 3.0 Å (the cut goes through a plane of Cu₂, and leaves it partly filled, with Cu)", "ZrRh₃ ends, before relaxing and in one cell of its face, in Rh₂, ZrRh at 2.0 Å"], "other_endings": ["in the same DFT with ZrRh₃ ending in ZrRh, Rh₂ at 2.0 Å, which ranks 0.18 J/m² behind: electron barrier 0.51 eV, hole barrier 0.37 eV, dipole −0.02 eV and work of separation 1.88 J/m², with a bare work function of 4.66 eV for ZrRh₃ and Rh–Te nearest across (its joined cell's furthest atom, of Te, moved 2.18 Å; less sure, for a rearranged joined cell and a rearranged bare slab)"], "bonding": "shortest distance across 2.54 Å (Rh–Te, the film's atom first); contacts within 1.17 times their covalent radii and 0.7 Å of both atoms' shortest: Rh–Te 16.9 per nm² at 2.54–2.66 Å, Rh–Cu 11.3 per nm² at 2.65–2.81 Å", "structure": {"cell_A": [[5.952, 5.952, 0.0], [-5.952, 5.952, 0.0], [0.0, 0.0, 46.08]], "symbols": "Cu Te Te Zn Si Te Te Cu Cu Te Te Zn Si Te Te Cu Cu Te Te Zn Si Te Te Cu Cu Te Te Zn Si Te Te Cu Cu Te Te Zn Si Te Te Cu Cu Te Te Zn Si Te Te Cu Cu Te Te Zn Si Te Te Cu Cu Te Te Zn Si Te Te Cu Zr Rh Rh Rh Zr Rh Rh Rh Zr Rh Rh Rh Zr Rh Rh Rh Zr Rh Rh Rh Zr Rh Rh Rh Zr Rh Rh Rh Zr Rh Rh Rh Zr Rh Rh Rh Zr Rh Rh Rh Zr Rh Rh Rh Zr Rh Rh Rh Zr Rh Rh Rh Zr Rh Rh Rh Zr Rh Rh Rh", "substrate_atoms": 64, "positions_from_the_learned_potential_A": [[2.96, 5.99, 6.53], [1.22, 4.36, 6.66], [-1.2, 7.56, 6.66], [-2.98, 8.92, 8.16], [5.95, 5.95, 8.24], [4.49, 4.51, 9.76], [-4.49, 7.39, 9.76], [-0.0, 8.93, 11.19], [2.98, 5.95, 11.19], [-1.54, 7.49, 12.62], [1.54, 4.42, 12.62], [5.95, 5.95, 14.15], [2.98, 2.98, 14.15], [1.54, 1.54, 15.69], [4.42, 4.42, 15.69], [2.98, 5.95, 17.11], [-0.0, 8.93, 17.11], [1.44, 4.51, 18.54], [-1.44, 7.39, 18.54], [2.98, 2.98, 20.08], [5.95, 5.95, 20.08], [4.51, 4.51, 21.61], [1.44, 1.44, 21.61], [-0.0, 8.93, 23.04], [2.98, 5.95, 23.04], [-1.53, 7.42, 24.43], [1.61, 4.42, 24.47], [-0.06, 11.7, 26.13], [-2.76, 9.02, 26.08], [0.96, 2.14, 27.21], [3.54, 6.07, 27.68], [-1.17, 3.73, 27.54], [-2.99, 5.99, 6.53], [1.22, 10.31, 6.66], [-1.2, 1.61, 6.66], [2.97, 8.92, 8.16], [-0.0, 5.95, 8.24], [-1.46, 4.51, 9.76], [1.46, 7.39, 9.76], [-0.0, 2.98, 11.19], [-2.98, 5.95, 11.19], [4.42, 7.49, 12.62], [1.54, 10.37, 12.62], [-0.0, 5.95, 14.15], [2.98, 8.93, 14.15], [1.54, 7.49, 15.69], [-1.54, 4.42, 15.69], [-2.98, 5.95, 17.11], [-0.0, 2.98, 17.11], [1.44, 10.46, 18.54], [4.51, 7.39, 18.54], [2.98, 8.93, 20.08], [-0.0, 5.95, 20.08], [-1.44, 4.51, 21.61], [1.44, 7.39, 21.61], [-0.0, 2.98, 23.04], [-2.98, 5.95, 23.04], [4.4, 7.46, 24.43], [-4.37, 4.42, 24.51], [-0.09, 5.61, 26.12], [-2.85, 3.01, 26.15], [0.84, 7.95, 27.24], [-2.42, 6.07, 27.69], [-1.13, 9.72, 27.52], [-2.41, 6.14, 39.53], [-1.21, 3.76, 39.55], [-0.62, 5.54, 37.55], [-3.0, 4.35, 37.55], [-2.41, 6.14, 35.5], [-1.22, 3.75, 35.52], [-0.63, 5.55, 33.48], [-3.0, 4.36, 33.49], [-2.39, 6.13, 31.38], [-1.22, 3.78, 31.45], [-0.54, 5.53, 29.37], [-3.03, 4.3, 29.42], [1.16, 4.95, 39.53], [2.36, 2.56, 39.55], [2.95, 4.35, 37.55], [0.57, 3.16, 37.55], [1.16, 4.95, 35.5], [2.36, 2.56, 35.52], [2.95, 4.34, 33.49], [0.57, 3.16, 33.49], [1.19, 4.94, 31.5], [2.35, 2.53, 31.45], [2.91, 4.27, 29.44], [0.54, 3.19, 29.5], [2.36, 8.52, 39.53], [3.55, 6.14, 39.55], [-1.81, 1.97, 37.55], [1.76, 6.73, 37.55], [2.35, 8.52, 35.5], [3.55, 6.14, 35.52], [-1.81, 1.97, 33.48], [1.76, 6.73, 33.49], [2.36, 8.49, 31.49], [3.54, 6.13, 31.41], [-1.79, 2.0, 29.42], [1.74, 6.77, 29.42], [-0.03, 1.38, 39.53], [-4.78, 4.95, 39.55], [-4.19, 6.73, 37.55], [5.33, 5.54, 37.55], [-0.03, 1.37, 35.5], [-4.79, 4.94, 35.52], [-4.18, 6.73, 33.49], [5.33, 5.54, 33.49], [-0.05, 1.38, 31.47], [-4.77, 4.95, 31.46], [-4.27, 6.73, 29.38], [5.38, 5.51, 29.42], [-1.22, 9.71, 39.53], [-0.02, 7.33, 39.55], [0.57, 9.11, 37.55], [-1.81, 7.92, 37.55], [-1.22, 9.71, 35.5], [-0.03, 7.33, 35.52], [0.57, 9.11, 33.49], [-1.81, 7.91, 33.48], [-1.23, 9.73, 31.47], [-0.04, 7.33, 31.43], [0.58, 9.17, 29.49], [-1.8, 7.95, 29.37]], "relaxed_positions_A": [[2.96, 5.99, 6.53], [1.22, 4.36, 6.66], [-1.2, 7.56, 6.66], [-2.98, 8.92, 8.16], [5.95, 5.95, 8.24], [4.49, 4.51, 9.76], [-4.49, 7.39, 9.76], [0.0, 8.93, 11.19], [2.98, 5.95, 11.19], [-1.54, 7.49, 12.62], [1.54, 4.42, 12.62], [5.95, 5.95, 14.15], [2.98, 2.98, 14.15], [1.54, 1.54, 15.69], [4.42, 4.42, 15.69], [2.98, 5.95, 17.11], [0.0, 8.93, 17.11], [1.44, 4.51, 18.54], [-1.44, 7.39, 18.54], [2.98, 2.98, 20.08], [5.95, 5.95, 20.08], [4.51, 4.51, 21.61], [1.44, 1.44, 21.61], [0.0, 8.93, 23.04], [2.98, 5.95, 23.04], [-1.54, 7.45, 24.4], [1.59, 4.42, 24.45], [-0.07, 11.76, 26.08], [-2.75, 9.05, 26.07], [1.0, 2.16, 27.25], [3.55, 6.04, 27.76], [-1.15, 3.73, 27.56], [-2.99, 5.99, 6.53], [1.22, 10.31, 6.66], [-1.2, 1.61, 6.66], [2.97, 8.92, 8.16], [-0.0, 5.95, 8.24], [-1.46, 4.51, 9.76], [1.46, 7.39, 9.76], [0.0, 2.98, 11.19], [-2.98, 5.95, 11.19], [4.42, 7.49, 12.62], [1.54, 10.37, 12.62], [0.0, 5.95, 14.15], [2.98, 8.93, 14.15], [1.54, 7.49, 15.69], [-1.54, 4.42, 15.69], [-2.98, 5.95, 17.11], [0.0, 2.98, 17.11], [1.44, 10.46, 18.54], [4.51, 7.39, 18.54], [2.98, 8.93, 20.08], [0.0, 5.95, 20.08], [-1.44, 4.51, 21.61], [1.44, 7.39, 21.61], [0.0, 2.98, 23.04], [-2.98, 5.95, 23.04], [4.4, 7.46, 24.41], [-4.37, 4.43, 24.51], [-0.15, 5.67, 26.01], [-2.83, 3.02, 26.12], [0.87, 7.93, 27.29], [-2.42, 6.01, 27.75], [-1.1, 9.71, 27.54], [-2.4, 6.13, 39.59], [-1.21, 3.75, 39.62], [-0.62, 5.53, 37.62], [-3.0, 4.34, 37.62], [-2.4, 6.13, 35.56], [-1.21, 3.75, 35.58], [-0.63, 5.54, 33.54], [-3.0, 4.35, 33.54], [-2.4, 6.12, 31.43], [-1.21, 3.77, 31.51], [-0.53, 5.52, 29.43], [-3.01, 4.26, 29.49], [1.17, 4.94, 39.59], [2.36, 2.56, 39.62], [2.95, 4.34, 37.62], [0.57, 3.15, 37.62], [1.17, 4.94, 35.56], [2.36, 2.56, 35.58], [2.96, 4.34, 33.54], [0.57, 3.15, 33.54], [1.19, 4.95, 31.57], [2.36, 2.53, 31.49], [2.9, 4.25, 29.5], [0.53, 3.22, 29.55], [2.36, 8.51, 39.59], [3.55, 6.13, 39.62], [-1.81, 1.96, 37.62], [1.76, 6.72, 37.62], [2.36, 8.51, 35.56], [3.55, 6.13, 35.58], [-1.81, 1.96, 33.54], [1.76, 6.72, 33.54], [2.37, 8.47, 31.55], [3.56, 6.11, 31.46], [-1.76, 1.98, 29.47], [1.76, 6.76, 29.5], [-0.02, 1.37, 39.59], [-4.78, 4.94, 39.62], [-4.19, 6.72, 37.62], [5.34, 5.53, 37.62], [-0.02, 1.37, 35.56], [-4.78, 4.94, 35.58], [-4.18, 6.72, 33.55], [5.33, 5.54, 33.54], [-0.04, 1.38, 31.52], [-4.77, 4.94, 31.54], [-4.28, 6.72, 29.41], [5.39, 5.48, 29.48], [-1.21, 9.7, 39.59], [-0.02, 7.32, 39.62], [0.57, 9.1, 37.62], [-1.81, 7.91, 37.62], [-1.21, 9.7, 35.56], [-0.02, 7.32, 35.58], [0.56, 9.1, 33.55], [-1.81, 7.9, 33.54], [-1.23, 9.71, 31.53], [-0.04, 7.33, 31.47], [0.63, 9.2, 29.53], [-1.75, 7.95, 29.4]], "largest_force_eV_per_A": 0.022}, "notes_on_the_results": {"known_limit": "Against measurements of liquid metals on crystals with a gap, this method's works of separation did worse than predicting no change. They are those of ideal, clean faces, and can be many times the measured ones, above all on diamond, SiC and nitrides. Our DFT code often warns that a k-mesh, which is shifted off Γ, lacks the crystal's symmetry. For 107 bulk crystals with that warning, the HSE06 gaps were within 0.1 eV of VASP's. Its effect on the slabs is untested. ", "warnings": ["Cu₂ZnSiTe₄'s bare levels, and so the dipole, are those of its partly filled plane, and may be far from a real surface's. So may the line-up, where the crystals hardly bond.", "The Fermi level has reached r²SCAN's own valence band, whose carriers hold it back, so the barriers are less sure. The edges are read just behind the relaxed atoms.", "The joined cell has rearranged, moving an atom of Cu in Cu₂ZnSiTe₄ by 2.0 Å, and another search could end elsewhere.", "Alone, the slab of Cu₂ZnSiTe₄ has rearranged, moving an atom of Cu by 2.4 Å. Its bare levels are that slab's, and the work is measured against it."]}, "run_times": ["structure search with the learned potential PET-MAD and D3 (124 atoms): 339 s on 16 vCPUs (AMD EPYC).", "r²SCAN+rVV10 potentials and edges of a bulk crystal in our DFT code (8 atoms): 8 s on 16 vCPUs (AMD EPYC).", "HSE06 band edges of a bulk crystal in our DFT code (8 atoms): 17 s on 16 vCPUs (AMD EPYC).", "r²SCAN+rVV10 relaxation of a slab in our DFT code, 5 runs (60 to 124 atoms): 47 to 1,833 s each on 16 vCPUs (Intel Xeon).", "r²SCAN+rVV10 single point of a slab in our DFT code, 5 runs (60 to 124 atoms): 30 to 1,481 s each on 16 vCPUs (AMD EPYC, Intel Xeon)."]}